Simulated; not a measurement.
{"formula": "Ba4PuS6", "space_group": "R-3c", "property": "Bader charges", "method": {"name": "r²SCAN+rVV10, with Bader's analysis of the density", "program": "our DFT code", "known_error": "In our tests on over 100 crystals, our DFT code's and VASP's mean charges of an element differed by 0.01 e in the median, and by about 0.3 e at most, in perchlorates, where our DFT code's match a calculation with all the electrons."}, "notes": ["Sites are numbered by element in the order of the structure's list, and are given only where an element's atoms differ by 0.05 e or more.", "A Bader charge is not an oxidation state: in a salt it's usually smaller, and in an alloy it also counts how the atoms share the space.", "Our own script averages the atoms' charges, and gives any maximum of the density on a bond between two like atoms of a non-metal or metalloid to those atoms.", "The values leave out spin–orbit coupling.", "The remaining notes are on the crystal's structure and ground state.", "A partly filled 5f shell has several states in r²SCAN, and a calculation can end in one that is up to 0.1 eV per atom above the lowest, with another gap and another ranking of the magnetic orders.", "r²SCAN puts the filled 5f levels of plutonium too high and the empty ones too low, so the real gap may be much wider than r²SCAN's.", "r²SCAN+rVV10 can choose the wrong magnetic order, or give one to a crystal that really has none."], "caution": "The crystal's structure or ground state is in some doubt; see the notes after the results.", "values": {"mean_charges_e": {"Ba": 1.48, "Pu": 1.9, "S": -1.3}, "charges_of_unlike_sites_e": {"Ba1": 1.44, "Ba2": 1.49}, "mean_basin_volumes_Å3": {"Ba": 27.5, "Pu": 18.2, "S": 32.6}}, "structure": {"cell": {"a": 12.158, "c": 15.184}, "sites": [["Ba", "6a", 0, 0, 0.25], ["Ba", "18e", 0.3716, 0, 0.25], ["Pu", "6b", 0, 0, 0], ["S", "36f", 0.0267, 0.1914, 0.396]], "relaxed_in": "r²SCAN+rVV10", "starting_structure": "a guess, made by putting other elements into another crystal's structure, and relaxing or resizing it with learned potentials"}, "ground_state": {"method": "r²SCAN+rVV10", "program": "our DFT code", "energy_above_hull_meV_per_atom": 0, "magnetic_order": "antiferromagnetic"}, "notes_on_the_results": {"notes": ["The remaining notes are on the crystal's structure and ground state.", "The ground state's moments on plutonium are the spins alone, without the orbital moments that spin–orbit coupling brings. The real moments on plutonium, and their order, may be quite different, or they may vanish.", "The spins lie 7.5 Å or more apart and hardly couple, so they would be paramagnetic at all but the lowest temperatures."]}, "run_times": {"this_property": ["Our DFT code, r²SCAN+rVV10 single point with Bader charges (22 atoms, 54 k-points, spin-polarised): 75 s on 16 vCPUs (Intel Xeon)."]}}